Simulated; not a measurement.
{"formula": "Mg4P6N12Se", "space_group": "I-43m", "property": "orbital make-up of the electronic states", "method": {"name": "r²SCAN, with Löwdin's projections of the states", "program": "our DFT code", "known_error": "In our tests on 61 crystals, our DFT code and VASP agreed within 0.05 eV on a centre and 1 point on a share nine times in ten, but another choice of orbitals often changes a share by 10 to 60% of itself, and typically moves a centre by 0.1 eV, or by 0.3 for an early metal's d and 0.7 for a metal's p."}, "notes": ["Our DFT code projects the states on free atoms' orbitals, made orthogonal by Löwdin's method, and our own script averages over energy, so counts and shares are approximate.", "A shell's centre is the mean energy of the middle 80% of its filled states, over all its element's atoms, and its marks are the means around their 10% and 90% points. Its count includes its share of the bonds, so a formally empty shell has one too.", "What a shell has below the lowest energy that is counted, as in the 2s bands of N, O and F, is left out, so its count can be short.", "Energies are from the valence-band top, and states are counted down to −12 eV. A shell may have gaps between its marks, so its centre is a mean and needn't be a level. Weight in a distant band can pull a mark far out, and the centre too.", "The shares of the highest filled and the lowest empty state are means over any states that are degenerate with them. Those within 0.3 eV can differ, since a flatter band nearby can outweigh that state.", "These states are calculated without spin–orbit coupling, which would split Se 4p.", "The remaining notes are on the crystal's structure and ground state.", "The gap in r²SCAN is typically 20 to 30% too narrow, by our tests."], "caution": "Some of these results are doubtful; see the notes after them.", "structure": {"cell": {"a": 8.331}, "sites": [["Mg", "8c", 0.177, 0.177, 0.177], ["P", "12d", 0.25, 0.5, 0], ["N", "24g", 0.1436, 0.1436, 0.4202], ["Se", "2a", 0, 0, 0]], "relaxed_in": "r²SCAN", "starting_structure": "a guess, made by putting other elements into another crystal's structure, and relaxing or resizing it with learned potentials"}, "values": {"filled_shells": {"P 3p": {"electrons_per_atom": 1.4, "centre_eV": -6.48, "lower_mark_eV": -9.6, "upper_mark_eV": -2.5}, "N 2p": {"electrons_per_atom": 4.6, "centre_eV": -3.08, "lower_mark_eV": -8.0, "upper_mark_eV": -0.4}, "Se 4p": {"electrons_per_atom": 5.4, "centre_eV": -0.67, "lower_mark_eV": -1.9, "upper_mark_eV": -0.3}}, "shares_within_0.3_eV_of_the_valence_band_top_percent": {"N 2p": 87, "Se 4p": 8, "P 3p": 1, "the rest": 4}, "shares_within_0.3_eV_of_the_conduction_band_bottom_percent": {"N 2p": 3, "the rest": 96}, "shares_of_the_highest_filled_state_percent": {"N 2p": 71, "Se 4p": 23, "P 3p": 1, "the rest": 5}, "shares_of_the_lowest_empty_state_percent": {"N 2p": 2, "the rest": 98}}, "ground_state": {"method": "r²SCAN", "program": "our DFT code", "energy_above_hull_meV_per_atom": 0, "magnetic_order": "none"}, "notes_on_the_results": {"notes": ["The rest of the states lies in shells that aren't named, such as most elements' outer s, or in no orbital, as between the atoms. At the conduction-band bottom it is so large that the named shells are a poor description. Most metals' empty p shells aren't projected on, so their neighbours' counts and shares take in part of that weight."]}, "run_times": {"this_property": ["Our DFT code, r²SCAN single point with density of states (23 atoms, 5×5×5 k-mesh, 10×10×10 k-mesh for the density of states): 21 s on 16 vCPUs (AMD EPYC)."]}}